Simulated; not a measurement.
{"series": "On Ni(111) with an adatom, one Ni atom takes one CO after another", "what_changes": "their number", "about": "These values are gathered from the members' own records, and the series may have further members that aren't given here. A pair of members is compared in the methods that have both. The methods disagree on it if two put it in opposite orders, each by more than any stated margin, and it's otherwise too close to tell if one is within that margin. Signs are counted likewise. A percentage is null where the mean size is within the margin. Agreement between methods doesn't show that they're right.", "quantities": [{"quantity": "the energy to take up the last ligand, in eV", "methods_and_checks": ["A model of a step in thermal atomic layer etching. Materials and reagents are varied systematically, so this pair needn't be a known or workable etch. Each value is the energy of its equation's right side less the left, so a large positive one is a very unfavourable step. What isn't in square brackets is a gas. Each gas is the one written molecule, though some would condense or form dimers, as those of Al and Ga do strongly. Plane-wave PAW DFT, with no zero-point terms. Learned potentials proposed the structures, r²SCAN+rVV10 converged them, and any other method is a single point on those. RPBE has no dispersion term, so can put a state that dispersion binds, as it does a large adsorbed molecule, far too high. This sort of step hasn't been checked against measurements on surfaces."], "members": [{"member": "1", "note": "[surface] + CO → [Ni with 1 CO]. No carbonyl was checked against measurements, and these methods may all bind CO far too strongly. The hybrids bind two CO to gaseous CoCl₂, NiCl₂ and CuCl 24 to 59% more weakly than r²SCAN+rVV10 does. With 1 CO, a CO is bound side-on, by its O too.", "r²SCAN+rVV10": -1.98, "rev-vdW-DF2": -1.77, "RPBE": -1.14}, {"member": "2", "note": "[Ni with 1 CO] + CO → [Ni with 2 CO]. No carbonyl was checked against measurements, and these methods may all bind CO far too strongly. The hybrids bind two CO to gaseous CoCl₂, NiCl₂ and CuCl 24 to 59% more weakly than r²SCAN+rVV10 does. With 1 CO, a CO is bound side-on, by its O too. With 2 CO, a CO is bound side-on, by its O too.", "r²SCAN+rVV10": -2.25, "rev-vdW-DF2": -2.14, "RPBE": -1.48}, {"member": "3", "note": "[Ni with 2 CO] + CO → [Ni with 3 CO]. No carbonyl was checked against measurements, and these methods may all bind CO far too strongly. The hybrids bind two CO to gaseous CoCl₂, NiCl₂ and CuCl 24 to 59% more weakly than r²SCAN+rVV10 does. With 2 CO, a CO is bound side-on, by its O too. With 3 CO, a ligand is mainly bonded to a terrace atom. With 3 CO, a CO is bound side-on, by its O too. By a learned potential, the surface with 3 CO on its Ni atom is metastable by about 0.4 eV. Its own record lists a doubt.", "r²SCAN+rVV10": -1.76, "rev-vdW-DF2": -1.61, "RPBE": -0.97}, {"member": "4", "note": "[Ni with 3 CO] + CO → [Ni with 4 CO]. No carbonyl was checked against measurements, and these methods may all bind CO far too strongly. The hybrids bind two CO to gaseous CoCl₂, NiCl₂ and CuCl 24 to 59% more weakly than r²SCAN+rVV10 does. With 3 CO, a ligand is mainly bonded to a terrace atom. With 3 CO, a CO is bound side-on, by its O too. By a learned potential, the surface with 4 CO on its Ni atom is metastable by about 1.8 eV. Its own record lists a doubt.", "r²SCAN+rVV10": -1.3, "rev-vdW-DF2": -1.07, "RPBE": -1.01}], "agreement": {"margin": 0.03, "rev-vdW-DF2 against r²SCAN+rVV10": {"on_each_member's_sign": {"agree": 4, "disagree": 0}, "on_each_pair's_order": {"agree": 6, "disagree": 0}, "mean_difference": 0.175, "mean_absolute_difference_as_percent_of_the_mean_size": 9.6, "mean_absolute_difference_in_changes_between_members_as_percent_of_their_mean_size": 13.7}, "RPBE against r²SCAN+rVV10": {"on_each_member's_sign": {"agree": 4, "disagree": 0}, "on_each_pair's_order": {"agree": 5, "disagree": 1}, "mean_difference": 0.673, "mean_absolute_difference_as_percent_of_the_mean_size": 36.9, "mean_absolute_difference_in_changes_between_members_as_percent_of_their_mean_size": 54.4}}}, {"quantity": "the energy for the atom to leave with its ligands, in eV", "methods_and_checks": ["A model of a step in thermal atomic layer etching. Materials and reagents are varied systematically, so this pair needn't be a known or workable etch. Each value is the energy of its equation's right side less the left, so a large positive one is a very unfavourable step. What isn't in square brackets is a gas. Each gas is the one written molecule, though some would condense or form dimers, as those of Al and Ga do strongly. Plane-wave PAW DFT, with no zero-point terms. Learned potentials proposed the structures, r²SCAN+rVV10 converged them, and any other method is a single point on those. RPBE has no dispersion term, so can put a state that dispersion binds, as it does a large adsorbed molecule, far too high. This sort of step hasn't been checked against measurements on surfaces."], "members": [{"member": "1", "note": "[Ni with 1 CO] → [flat surface] + Ni(CO). No carbonyl was checked against measurements, and these methods may all bind CO far too strongly. The hybrids bind two CO to gaseous CoCl₂, NiCl₂ and CuCl 24 to 59% more weakly than r²SCAN+rVV10 does. With 1 CO, a CO is bound side-on, by its O too.", "r²SCAN+rVV10": 3.38, "rev-vdW-DF2": 2.87, "RPBE": 1.94}, {"member": "2", "note": "[Ni with 2 CO] → [flat surface] + Ni(CO)₂. No carbonyl was checked against measurements, and these methods may all bind CO far too strongly. The hybrids bind two CO to gaseous CoCl₂, NiCl₂ and CuCl 24 to 59% more weakly than r²SCAN+rVV10 does. With 2 CO, a CO is bound side-on, by its O too.", "r²SCAN+rVV10": 3.26, "rev-vdW-DF2": 2.81, "RPBE": 1.4}, {"member": "3", "note": "[Ni with 3 CO] → [flat surface] + Ni(CO)₃. No carbonyl was checked against measurements, and these methods may all bind CO far too strongly. The hybrids bind two CO to gaseous CoCl₂, NiCl₂ and CuCl 24 to 59% more weakly than r²SCAN+rVV10 does. With 3 CO, a ligand is mainly bonded to a terrace atom. With 3 CO, a CO is bound side-on, by its O too. By a learned potential, the surface with 3 CO on its Ni atom is metastable by about 0.4 eV. Its own record lists a doubt.", "r²SCAN+rVV10": 3.23, "rev-vdW-DF2": 2.85, "RPBE": 1.01}, {"member": "4", "note": "[Ni with 4 CO] → [flat surface] + Ni(CO)₄. No carbonyl was checked against measurements, and these methods may all bind CO far too strongly. The hybrids bind two CO to gaseous CoCl₂, NiCl₂ and CuCl 24 to 59% more weakly than r²SCAN+rVV10 does. By a learned potential, the surface with 4 CO on its Ni atom is metastable by about 1.8 eV. Its own record lists a doubt.", "r²SCAN+rVV10": 3.02, "rev-vdW-DF2": 2.6, "RPBE": 0.96}], "agreement": {"margin": 0.03, "rev-vdW-DF2 against r²SCAN+rVV10": {"on_each_member's_sign": {"agree": 4, "disagree": 0}, "on_each_pair's_order": {"agree": 4, "disagree": 0, "too_close_to_tell": 2}, "mean_difference": -0.44, "mean_absolute_difference_as_percent_of_the_mean_size": 13.7, "mean_absolute_difference_in_changes_between_members_as_percent_of_their_mean_size": 37.8}, "RPBE against r²SCAN+rVV10": {"on_each_member's_sign": {"agree": 4, "disagree": 0}, "on_each_pair's_order": {"agree": 5, "disagree": 0, "too_close_to_tell": 1}, "mean_difference": -1.9, "mean_absolute_difference_as_percent_of_the_mean_size": 58.8, "mean_absolute_difference_in_changes_between_members_as_percent_of_their_mean_size": 228.8}}}, {"quantity": "the energy of the whole removal from this site, in eV", "methods_and_checks": ["A model of a step in thermal atomic layer etching. Materials and reagents are varied systematically, so this pair needn't be a known or workable etch. Each value is the energy of its equation's right side less the left, so a large positive one is a very unfavourable step. What isn't in square brackets is a gas. Each gas is the one written molecule, though some would condense or form dimers, as those of Al and Ga do strongly. Plane-wave PAW DFT, with no zero-point terms. Learned potentials proposed the structures, r²SCAN+rVV10 converged them, and any other method is a single point on those. RPBE has no dispersion term, so can put a state that dispersion binds, as it does a large adsorbed molecule, far too high. This sort of step hasn't been checked against measurements on surfaces."], "members": [{"member": "1", "note": "[surface] + CO → [flat surface] + Ni(CO). No carbonyl was checked against measurements, and these methods may all bind CO far too strongly. The hybrids bind two CO to gaseous CoCl₂, NiCl₂ and CuCl 24 to 59% more weakly than r²SCAN+rVV10 does.", "r²SCAN+rVV10": 1.41, "rev-vdW-DF2": 1.1, "RPBE": 0.8}, {"member": "2", "note": "[surface] + 2 CO → [flat surface] + Ni(CO)₂. No carbonyl was checked against measurements, and these methods may all bind CO far too strongly. The hybrids bind two CO to gaseous CoCl₂, NiCl₂ and CuCl 24 to 59% more weakly than r²SCAN+rVV10 does.", "r²SCAN+rVV10": -0.96, "rev-vdW-DF2": -1.09, "RPBE": -1.21}, {"member": "3", "note": "[surface] + 3 CO → [flat surface] + Ni(CO)₃. No carbonyl was checked against measurements, and these methods may all bind CO far too strongly. The hybrids bind two CO to gaseous CoCl₂, NiCl₂ and CuCl 24 to 59% more weakly than r²SCAN+rVV10 does. Its own record lists a doubt.", "r²SCAN+rVV10": -2.76, "rev-vdW-DF2": -2.66, "RPBE": -2.59}, {"member": "4", "note": "[surface] + 4 CO → [flat surface] + Ni(CO)₄. No carbonyl was checked against measurements, and these methods may all bind CO far too strongly. The hybrids bind two CO to gaseous CoCl₂, NiCl₂ and CuCl 24 to 59% more weakly than r²SCAN+rVV10 does. Its own record lists a doubt.", "r²SCAN+rVV10": -4.27, "rev-vdW-DF2": -3.98, "RPBE": -3.65}], "agreement": {"margin": 0.03, "rev-vdW-DF2 against r²SCAN+rVV10": {"on_each_member's_sign": {"agree": 4, "disagree": 0}, "on_each_pair's_order": {"agree": 6, "disagree": 0}, "mean_difference": -0.0125, "mean_absolute_difference_as_percent_of_the_mean_size": 8.8, "mean_absolute_difference_in_changes_between_members_as_percent_of_their_mean_size": 10.8}, "RPBE against r²SCAN+rVV10": {"on_each_member's_sign": {"agree": 4, "disagree": 0}, "on_each_pair's_order": {"agree": 6, "disagree": 0}, "mean_difference": -0.0175, "mean_absolute_difference_as_percent_of_the_mean_size": 17.6, "mean_absolute_difference_in_changes_between_members_as_percent_of_their_mean_size": 21.8}}}, {"quantity": "the energy of the whole removal from the bulk crystal, in eV", "methods_and_checks": ["A model of a step in thermal atomic layer etching. Materials and reagents are varied systematically, so this pair needn't be a known or workable etch. Each value is the energy of its equation's right side less the left, so a large positive one is a very unfavourable step. What isn't in square brackets is a gas. Each gas is the one written molecule, though some would condense or form dimers, as those of Al and Ga do strongly. Plane-wave PAW DFT, with no zero-point terms. Learned potentials proposed the structures, r²SCAN+rVV10 converged them, and any other method is a single point on those. RPBE has no dispersion term, so can put a state that dispersion binds, as it does a large adsorbed molecule, far too high. This sort of step hasn't been checked against measurements on surfaces."], "members": [{"member": "1", "note": "[Ni's share of the crystal] + CO → Ni(CO). No carbonyl was checked against measurements, and these methods may all bind CO far too strongly. The hybrids bind two CO to gaseous CoCl₂, NiCl₂ and CuCl 24 to 59% more weakly than r²SCAN+rVV10 does.", "r²SCAN+rVV10": 2.71, "rev-vdW-DF2": 2.24, "RPBE": 1.79}, {"member": "2", "note": "[Ni's share of the crystal] + 2 CO → Ni(CO)₂. No carbonyl was checked against measurements, and these methods may all bind CO far too strongly. The hybrids bind two CO to gaseous CoCl₂, NiCl₂ and CuCl 24 to 59% more weakly than r²SCAN+rVV10 does.", "r²SCAN+rVV10": 0.34, "rev-vdW-DF2": 0.05, "RPBE": -0.22}, {"member": "3", "note": "[Ni's share of the crystal] + 3 CO → Ni(CO)₃. No carbonyl was checked against measurements, and these methods may all bind CO far too strongly. The hybrids bind two CO to gaseous CoCl₂, NiCl₂ and CuCl 24 to 59% more weakly than r²SCAN+rVV10 does. Its own record lists a doubt.", "r²SCAN+rVV10": -1.45, "rev-vdW-DF2": -1.52, "RPBE": -1.59}, {"member": "4", "note": "[Ni's share of the crystal] + 4 CO → Ni(CO)₄. No carbonyl was checked against measurements, and these methods may all bind CO far too strongly. The hybrids bind two CO to gaseous CoCl₂, NiCl₂ and CuCl 24 to 59% more weakly than r²SCAN+rVV10 does. Its own record lists a doubt.", "r²SCAN+rVV10": -2.97, "rev-vdW-DF2": -2.84, "RPBE": -2.65}], "agreement": {"margin": 0.03, "rev-vdW-DF2 against r²SCAN+rVV10": {"on_each_member's_sign": {"agree": 4, "disagree": 0}, "on_each_pair's_order": {"agree": 6, "disagree": 0}, "mean_difference": -0.175, "mean_absolute_difference_as_percent_of_the_mean_size": 12.9, "mean_absolute_difference_in_changes_between_members_as_percent_of_their_mean_size": 10.7}, "RPBE against r²SCAN+rVV10": {"on_each_member's_sign": {"agree": 3, "disagree": 1}, "on_each_pair's_order": {"agree": 6, "disagree": 0}, "mean_difference": -0.325, "mean_absolute_difference_as_percent_of_the_mean_size": 26.0, "mean_absolute_difference_in_changes_between_members_as_percent_of_their_mean_size": 22.0}}}]}